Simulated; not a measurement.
{"material": "P2₁/c Ca₃WO₆(001) on Fm-3m Li₂Se(110)", "family": "junctions of semiconductors and insulators", "design": {"substrate": "Li2Se", "film": "Ca3WO6", "fit": 1}, "method": "One abrupt interface between two stoichiometric slabs in vacuum, at 0 K, with the film strained to the substrate. Indices are on the axes of each space group's standard setting. Each crystal was relaxed beforehand in r²SCAN+rVV10 in VASP. The learned potential PET-MAD ranked its faces and endings, and with D3 chose the arrangement, and but for magnetic metals and some other magnets set the film's thinning and inner displacements and each slab's far face, which DFT holds as they are. r²SCAN+rVV10 in our DFT code (PAW, 480 eV, dipole correction) relaxed up to 6 Å on each side of the interface, and the same atoms of each slab alone, for up to three pairs of endings. The values are those of the pair with the highest work of separation less the cost of its two cuts, which is the potential's less what the bare slabs gain in DFT. Band edges are those of the unstrained bulk crystals in HSE06, plus any spin–orbit shift from r²SCAN in VASP, lined up by the atoms' potentials in each slab's middle, and followed to the interface along any field there.", "check_against_measurements": {"summary": "The valence offsets were compared with published measurements on 103 pairs, whatever face was measured, and the conduction offsets on 40, many of them derived from measured gaps. They were 0.91 and 0.93 eV off (root mean square). Half of the valence offsets were within 0.38 eV, but 19 missed by over 1 eV, and the worst by 3.9 eV. Sorted afterwards, those with a face that is said to be made neutral by a partly filled plane, or with a warning of a field, did no better than predicting no change, and those with a gap of over 6 eV were about 1.2 eV off. The work and the dipole are unchecked. About a fifth of the library was added after this comparison: most of its magnets, ordered alloys and semimetals, every crystal of over 24 atoms, and those with Pr, Nd or a noble gas.", "properties": {"valence offset": {"bar": "missed, with a mean error in a change of 0.92 eV, against a bar of 0.35 and 1.76 for predicting no change", "least_change_taken_as_resolved": "0.95 eV"}, "conduction offset": {"bar": "missed, with a mean error in a change of 0.70 eV, against a bar of 0.35 and 1.42 for predicting no change", "least_change_taken_as_resolved": "0.95 eV"}}}, "known_limit": "Our DFT code often warns that a k-mesh, which is shifted off Γ, lacks the crystal's symmetry. For 107 bulk crystals with that warning, the HSE06 gaps were within 0.1 eV of VASP's. Its effect on the slabs is untested.", "warnings": ["Nothing tests how far the two crystals would react in time, or whether this interface could be grown. Other faces, endings or oxygen contents can give very different values."], "caution": "Some of these results are doubtful; see the notes after them.", "substrate": {"formula": "Li2Se", "space_group": "Fm-3m", "lattice_lengths_A": [5.954, 5.954, 5.954], "face": "(110)", "cells_in_the_ending": 1, "outer_planes_before_relaxing": "Li₂Se, Li₂Se at 2.1 Å", "on_the_relaxed_bare_face": "each element's outermost atom lies at a depth of 0.0 Å for Se and 0.1 Å for Li", "hse06_gap_eV": 3.68, "r2scan_rvv10_gap_without_spin_orbit_coupling_eV": 3.4, "spin_orbit_coupling_included": true, "bare_ionisation_energy_eV": 5.77, "bare_electron_affinity_eV": 2.1}, "film": {"formula": "Ca3WO6", "space_group": "P2_1/c", "lattice_lengths_A": [5.518, 5.811, 9.664], "face": "(001)", "cells_in_the_ending": 1, "outer_planes_before_relaxing": "O₂, CaW at 0.6 Å, O₂ at 1.1 Å, Ca₂O at 2.5 Å", "on_the_relaxed_bare_face": "each element's outermost atom lies at a depth of 0.0 Å for O, 0.5 Å for Ca and 0.9 Å for W", "note": "The lattice lengths are the unstrained crystal's, and the bare levels the strained film's.", "hse06_gap_eV": 4.62, "r2scan_rvv10_gap_without_spin_orbit_coupling_eV": 3.63, "spin_orbit_coupling_included": true, "bare_ionisation_energy_eV": 7.02, "bare_electron_affinity_eV": 2.4}, "fit": "3 cells of Ca₃WO₆(001) on 4 of Li₂Se(110), with [010] along [001], in 100.3 Å² and 258 atoms; the film is strained by +2.5% and +1.7% in the plane and −1.2% along its normal", "values": {"valence_offset_eV": -2.45, "conduction_offset_eV": -1.51, "work_of_separation_J_per_m2": 0.96, "shortest_distance_across_A": 1.87, "interface_dipole_eV": -1.21, "alignment": "staggered (type II), with the lower conduction edge in Ca₃WO₆ and the higher valence edge in Li₂Se"}, "standard_errors": {}, "definitions": {"valence_offset_eV": "The film's valence edge less the substrate's.", "conduction_offset_eV": "The film's conduction edge less the substrate's.", "work_of_separation_J_per_m2": "The energy to part the interface into two relaxed slabs, with the film still strained.", "shortest_distance_across_A": "The shortest distance between an atom of the substrate and one of the film.", "interface_dipole_eV": "How far joining raises the film's levels against the substrate's, from where a common vacuum level puts them."}, "search": ["the learned potential PET-MAD, with D3's dispersion, relaxed 32 placings of 2 pairs of endings, and has a work of separation of 1.04 J/m² for this one", "Li₂Se ends, before relaxing and in one cell of its face, in Li₂Se, Li₂Se at 2.1 Å", "Ca₃WO₆ ends, before relaxing and in one cell of its face, in O₂, CaW at 0.6 Å, O₂ at 1.1 Å, Ca₂O at 2.5 Å"], "other_endings": ["in the same DFT with Ca₃WO₆ ending in Ca₂O, O at 0.4 Å, O₂ at 1.7 Å, CaW at 2.2 Å, which ranks 0.09 J/m² behind: valence offset −1.73 eV, conduction offset −0.79 eV, dipole −1.20 eV and work of separation 0.86 J/m², with a bare ionisation energy of 6.30 eV for Ca₃WO₆ and O–Li nearest across (its joined cell's furthest atom, of Li, moved 1.57 Å; less sure, for a rearranged joined cell)"], "bonding": "shortest distance across 1.87 Å (O–Li, the film's atom first); contacts within 1.17 times their covalent radii and 0.7 Å of both atoms' shortest: O–Li 8.0 per nm² at 1.87–2.25 Å, Ca–Se 4.0 per nm² at 2.81–3.17 Å, Ca–Li 1.0 per nm² at 3.29 Å", "structure": {"cell_A": [[0.0, 5.954, 0.0], [-16.84, 0.0, 0.0], [0.0, 0.0, 50.4]], "symbols": "Li Li Se Li Li Se Li Li Se Li Li Se Li Li Se Li Li Se Li Li Se Li Li Se Li Li Se Li Li Se Li Li Se Li Li Se Li Li Se Li Li Se Li Li Se Li Li Se Li Li Se Li Li Se Li Li Se Li Li Se Li Li Se Li Li Se Li Li Se Li Li Se Li Li Se Li Li Se Li Li Se Li Li Se Li Li Se Li Li Se Li Li Se Li Li Se Li Li Se Li Li Se Li Li Se Li Li Se O Ca Ca O O O Ca W O O O Ca Ca O O O Ca W O O O Ca Ca O O O Ca W O O O Ca Ca O O O Ca W O O O Ca Ca O O O Ca W O O O Ca Ca O O O Ca W O O O Ca Ca O O O Ca W O O O Ca Ca O O O Ca W O O O Ca Ca O O O Ca W O O O Ca Ca O O O Ca W O O O Ca Ca O O O Ca W O O O Ca Ca O O O Ca W O O O Ca Ca O O O Ca W O O O Ca Ca O O O Ca W O O O Ca Ca O O O Ca W O O", "substrate_atoms": 108, "positions_from_the_learned_potential_A": [[-10.52, 1.32, 6.65], [-10.52, 4.63, 6.64], [-12.63, 5.95, 6.54], [-12.63, 4.49, 8.63], [-12.63, 1.46, 8.63], [-10.52, 2.98, 8.59], [-10.52, 1.49, 10.72], [-10.52, 4.47, 10.72], [-12.63, 5.95, 10.74], [-12.63, 4.47, 12.82], [-12.63, 1.49, 12.82], [-10.53, 2.98, 12.82], [-10.53, 1.49, 14.92], [-10.53, 4.47, 14.92], [-12.63, 0.0, 14.92], [-12.63, 4.47, 17.03], [-12.63, 1.49, 17.03], [-10.53, 2.98, 17.03], [-10.52, 1.48, 19.13], [-10.52, 4.43, 19.15], [-12.62, 0.01, 19.1], [-12.61, 4.52, 21.19], [-12.72, 1.53, 21.17], [-10.59, 2.91, 21.25], [-10.49, 0.7, 22.41], [-11.94, 3.53, 23.79], [-12.58, 0.1, 23.39], [-6.31, 1.32, 6.65], [-6.31, 4.63, 6.64], [-8.42, 5.95, 6.54], [-8.42, 4.49, 8.63], [-8.42, 1.46, 8.63], [-6.31, 2.98, 8.59], [-6.31, 1.49, 10.72], [-6.31, 4.47, 10.72], [-8.42, 5.95, 10.74], [-8.42, 4.47, 12.82], [-8.42, 1.49, 12.82], [-6.32, 2.98, 12.82], [-6.32, 1.49, 14.92], [-6.32, 4.47, 14.92], [-8.42, 0.0, 14.92], [-8.42, 4.47, 17.03], [-8.42, 1.49, 17.03], [-6.32, 2.98, 17.03], [-6.31, 1.48, 19.16], [-6.32, 4.44, 19.18], [-8.43, 5.93, 19.13], [-8.45, 4.34, 21.33], [-8.3, 1.43, 21.25], [-6.3, 2.94, 21.28], [-6.46, 1.35, 23.35], [-6.25, 4.42, 23.77], [-8.46, 5.77, 23.31], [-2.1, 1.32, 6.65], [-2.1, 4.63, 6.64], [-4.21, 5.95, 6.54], [-4.21, 4.49, 8.63], [-4.21, 1.46, 8.63], [-2.1, 2.98, 8.59], [-2.1, 1.49, 10.72], [-2.1, 4.47, 10.72], [-4.21, 5.95, 10.74], [-4.21, 4.47, 12.82], [-4.21, 1.49, 12.82], [-2.1, 2.98, 12.82], [-2.1, 1.49, 14.92], [-2.1, 4.47, 14.92], [-4.21, 0.0, 14.92], [-4.21, 4.47, 17.03], [-4.21, 1.49, 17.03], [-2.1, 2.98, 17.03], [-2.11, 1.49, 19.12], [-2.11, 4.49, 19.11], [-4.22, 5.95, 19.1], [-4.23, 4.44, 21.24], [-4.2, 1.49, 21.23], [-2.08, 3.0, 21.14], [-2.11, 1.55, 23.32], [-2.06, 4.43, 23.29], [-4.17, 5.94, 23.25], [-14.73, 1.32, 6.65], [-14.73, 4.63, 6.64], [-16.84, 5.95, 6.54], [-16.84, 4.49, 8.63], [-0.0, 1.46, 8.63], [-14.73, 2.98, 8.59], [-14.74, 1.49, 10.72], [-14.73, 4.47, 10.72], [-16.84, 5.95, 10.74], [0.0, 4.47, 12.82], [0.0, 1.49, 12.82], [-14.74, 2.98, 12.82], [-14.74, 1.49, 14.92], [-14.74, 4.47, 14.92], [0.0, 0.0, 14.92], [0.0, 4.47, 17.03], [0.0, 1.49, 17.03], [-14.74, 2.98, 17.03], [-14.75, 1.5, 19.1], [-14.74, 4.5, 19.09], [-16.84, 0.02, 19.09], [-16.83, 4.52, 21.2], [-16.82, 1.56, 21.2], [-14.73, 3.05, 21.13], [-14.56, 1.69, 23.33], [-14.62, 4.49, 23.26], [-16.73, 0.11, 23.26], [-0.08, 5.67, 43.86], [-2.06, 0.42, 43.49], [-16.47, 3.57, 43.49], [-1.76, 2.73, 43.56], [-3.19, 4.72, 42.3], [-3.96, 2.12, 42.11], [-16.25, 0.12, 41.78], [-2.33, 3.07, 41.79], [-0.7, 4.05, 41.4], [-1.42, 1.38, 41.29], [-2.89, 3.39, 39.97], [-16.35, 2.71, 39.86], [-2.15, 5.67, 39.74], [-4.37, 0.43, 39.61], [-0.33, 4.43, 38.41], [-0.97, 1.13, 38.24], [-2.2, 3.07, 37.84], [-16.24, 0.09, 37.84], [-3.44, 5.01, 37.44], [-4.08, 1.7, 37.28], [-0.05, 5.72, 36.06], [-2.28, 0.45, 35.92], [-4.91, 3.42, 35.82], [-1.54, 2.74, 35.69], [-3.11, 4.69, 34.46], [-3.75, 2.04, 34.3], [-16.21, 0.09, 33.9], [-2.18, 3.07, 33.9], [-0.61, 4.1, 33.51], [-1.25, 1.45, 33.34], [-2.83, 3.39, 32.12], [-16.29, 2.71, 31.99], [-2.08, 5.69, 31.88], [-4.31, 0.42, 31.75], [-0.28, 4.43, 30.53], [-0.93, 1.12, 30.38], [-2.13, 3.07, 30.03], [-16.18, 0.11, 29.99], [-3.39, 4.99, 29.59], [-4.02, 1.74, 29.51], [-16.79, 5.81, 28.19], [-2.25, 0.53, 28.22], [-4.73, 3.56, 28.09], [-1.34, 2.61, 27.9], [-3.08, 4.83, 26.68], [-3.45, 2.07, 26.69], [-16.06, 0.07, 26.0], [-2.09, 3.37, 26.26], [-0.38, 4.05, 26.11], [-2.17, 2.97, 24.53], [-5.7, 5.67, 43.86], [-7.67, 0.42, 43.49], [-5.24, 3.57, 43.49], [-7.38, 2.73, 43.56], [-8.8, 4.72, 42.3], [-9.57, 2.12, 42.11], [-5.03, 0.12, 41.78], [-7.94, 3.07, 41.79], [-6.31, 4.05, 41.4], [-7.03, 1.38, 41.29], [-8.51, 3.39, 39.97], [-5.12, 2.71, 39.86], [-7.76, 5.67, 39.74], [-9.98, 0.43, 39.61], [-5.94, 4.43, 38.41], [-6.58, 1.13, 38.24], [-7.82, 3.07, 37.84], [-5.01, 0.09, 37.84], [-9.05, 5.01, 37.44], [-9.69, 1.7, 37.28], [-5.66, 5.72, 36.06], [-7.89, 0.45, 35.92], [-10.53, 3.42, 35.82], [-7.15, 2.74, 35.69], [-8.72, 4.69, 34.46], [-9.37, 2.04, 34.3], [-4.99, 0.09, 33.9], [-7.79, 3.07, 33.9], [-6.22, 4.1, 33.51], [-6.87, 1.45, 33.34], [-8.44, 3.39, 32.12], [-5.06, 2.71, 31.99], [-7.69, 5.69, 31.88], [-9.93, 0.42, 31.75], [-5.89, 4.43, 30.53], [-6.55, 1.11, 30.38], [-7.78, 3.02, 30.02], [-4.98, 0.12, 30.0], [-8.95, 4.97, 29.62], [-9.58, 1.66, 29.38], [-5.55, 5.8, 28.18], [-7.88, 0.31, 28.06], [-10.44, 3.28, 27.8], [-6.81, 2.6, 27.9], [-8.77, 4.46, 26.65], [-8.98, 1.83, 26.45], [-4.92, 0.41, 25.95], [-7.5, 3.07, 26.28], [-6.29, 4.41, 25.82], [-6.63, 1.95, 25.13], [-11.31, 5.67, 43.86], [-13.29, 0.42, 43.49], [-10.86, 3.57, 43.49], [-12.99, 2.73, 43.56], [-14.42, 4.72, 42.3], [-15.19, 2.12, 42.11], [-10.64, 0.12, 41.78], [-13.56, 3.07, 41.79], [-11.92, 4.05, 41.4], [-12.65, 1.38, 41.29], [-14.12, 3.39, 39.97], [-10.74, 2.71, 39.86], [-13.37, 5.67, 39.74], [-15.59, 0.43, 39.61], [-11.55, 4.43, 38.41], [-12.2, 1.13, 38.24], [-13.43, 3.07, 37.84], [-10.62, 0.09, 37.84], [-14.66, 5.01, 37.44], [-15.31, 1.7, 37.28], [-11.27, 5.72, 36.06], [-13.51, 0.45, 35.92], [-16.14, 3.42, 35.82], [-12.76, 2.74, 35.69], [-14.33, 4.69, 34.46], [-14.98, 2.04, 34.3], [-10.6, 0.09, 33.9], [-13.41, 3.07, 33.9], [-11.83, 4.1, 33.51], [-12.48, 1.45, 33.34], [-14.05, 3.39, 32.12], [-10.67, 2.71, 31.99], [-13.31, 5.69, 31.88], [-15.54, 0.42, 31.75], [-11.5, 4.43, 30.53], [-12.14, 1.08, 30.3], [-13.34, 3.06, 30.0], [-10.54, 0.05, 29.94], [-14.61, 4.99, 29.59], [-15.22, 1.72, 29.48], [-11.1, 5.7, 28.12], [-13.36, 0.46, 28.22], [-16.1, 3.44, 28.1], [-12.62, 2.64, 27.83], [-14.28, 4.7, 26.73], [-14.63, 1.83, 26.55], [-10.23, 5.88, 25.61], [-13.42, 3.23, 26.17], [-11.66, 3.68, 25.72], [-13.84, 3.11, 24.39]], "relaxed_positions_A": [[-10.52, 1.32, 6.65], [-10.52, 4.63, 6.64], [-12.63, 5.95, 6.54], [-12.63, 4.49, 8.63], [-12.63, 1.46, 8.63], [-10.52, 2.98, 8.59], [-10.52, 1.49, 10.72], [-10.52, 4.47, 10.72], [-12.63, 5.95, 10.74], [-12.63, 4.47, 12.82], [-12.63, 1.49, 12.82], [-10.53, 2.98, 12.82], [-10.53, 1.49, 14.92], [-10.53, 4.47, 14.92], [-12.63, 0.0, 14.92], [-12.63, 4.47, 17.03], [-12.63, 1.49, 17.03], [-10.53, 2.98, 17.03], [-10.52, 1.49, 19.14], [-10.51, 4.42, 19.15], [-12.62, 0.01, 19.13], [-12.6, 4.51, 21.19], [-12.72, 1.54, 21.18], [-10.58, 2.91, 21.3], [-10.47, 0.65, 22.41], [-11.94, 3.47, 23.79], [-12.56, 0.12, 23.48], [-6.31, 1.32, 6.65], [-6.31, 4.63, 6.64], [-8.42, 5.95, 6.54], [-8.42, 4.49, 8.63], [-8.42, 1.46, 8.63], [-6.31, 2.98, 8.59], [-6.31, 1.49, 10.72], [-6.31, 4.47, 10.72], [-8.42, 5.95, 10.74], [-8.42, 4.47, 12.82], [-8.42, 1.49, 12.82], [-6.32, 2.98, 12.82], [-6.32, 1.49, 14.92], [-6.32, 4.47, 14.92], [-8.42, 0.0, 14.92], [-8.42, 4.47, 17.03], [-8.42, 1.49, 17.03], [-6.32, 2.98, 17.03], [-6.31, 1.48, 19.15], [-6.32, 4.45, 19.18], [-8.43, 5.93, 19.16], [-8.44, 4.35, 21.34], [-8.3, 1.44, 21.26], [-6.3, 2.95, 21.32], [-6.43, 1.35, 23.35], [-6.22, 4.39, 23.69], [-8.42, 5.76, 23.35], [-2.1, 1.32, 6.65], [-2.1, 4.63, 6.64], [-4.21, 5.95, 6.54], [-4.21, 4.49, 8.63], [-4.21, 1.46, 8.63], [-2.1, 2.98, 8.59], [-2.1, 1.49, 10.72], [-2.1, 4.47, 10.72], [-4.21, 5.95, 10.74], [-4.21, 4.47, 12.82], [-4.21, 1.49, 12.82], [-2.1, 2.98, 12.82], [-2.1, 1.49, 14.92], [-2.1, 4.47, 14.92], [-4.21, 0.0, 14.92], [-4.21, 4.47, 17.03], [-4.21, 1.49, 17.03], [-2.1, 2.98, 17.03], [-2.11, 1.49, 19.12], [-2.11, 4.48, 19.11], [-4.22, 5.95, 19.12], [-4.21, 4.45, 21.24], [-4.2, 1.48, 21.24], [-2.08, 3.0, 21.17], [-2.11, 1.55, 23.32], [-2.05, 4.42, 23.31], [-4.16, 5.93, 23.28], [-14.73, 1.32, 6.65], [-14.73, 4.63, 6.64], [-16.84, 5.95, 6.54], [-16.84, 4.49, 8.63], [-0.0, 1.46, 8.63], [-14.73, 2.98, 8.59], [-14.74, 1.49, 10.72], [-14.73, 4.47, 10.72], [-16.84, 5.95, 10.74], [0.0, 4.47, 12.82], [0.0, 1.49, 12.82], [-14.74, 2.98, 12.82], [-14.74, 1.49, 14.92], [-14.74, 4.47, 14.92], [0.0, 0.0, 14.92], [0.0, 4.47, 17.03], [0.0, 1.49, 17.03], [-14.74, 2.98, 17.03], [-14.74, 1.51, 19.1], [-14.74, 4.5, 19.09], [-16.83, 0.02, 19.11], [-16.83, 4.52, 21.21], [-16.81, 1.56, 21.2], [-14.72, 3.05, 21.16], [-14.59, 1.7, 23.34], [-14.63, 4.51, 23.27], [-16.73, 0.11, 23.29], [-0.09, 5.66, 43.89], [-2.06, 0.42, 43.53], [-16.48, 3.56, 43.52], [-1.77, 2.73, 43.6], [-3.19, 4.71, 42.34], [-3.97, 2.12, 42.14], [-16.26, 0.12, 41.82], [-2.33, 3.07, 41.82], [-0.7, 4.05, 41.43], [-1.42, 1.37, 41.33], [-2.9, 3.38, 40.0], [-16.36, 2.7, 39.89], [-2.15, 5.67, 39.77], [-4.37, 0.42, 39.64], [-0.33, 4.42, 38.44], [-0.97, 1.12, 38.27], [-2.21, 3.06, 37.87], [-16.24, 0.08, 37.87], [-3.44, 5.0, 37.47], [-4.08, 1.7, 37.31], [-0.05, 5.71, 36.09], [-2.28, 0.44, 35.95], [-4.92, 3.42, 35.85], [-1.54, 2.73, 35.72], [-3.11, 4.68, 34.5], [-3.76, 2.03, 34.33], [-16.22, 0.09, 33.94], [-2.18, 3.06, 33.94], [-0.61, 4.1, 33.54], [-1.26, 1.45, 33.37], [-2.83, 3.39, 32.15], [-16.29, 2.7, 32.02], [-2.08, 5.68, 31.92], [-4.32, 0.41, 31.78], [-0.28, 4.42, 30.56], [-0.94, 1.11, 30.42], [-2.13, 3.07, 30.05], [-16.18, 0.1, 30.01], [-3.39, 4.99, 29.63], [-4.02, 1.74, 29.55], [-16.79, 5.82, 28.22], [-2.27, 0.53, 28.24], [-4.74, 3.56, 28.08], [-1.34, 2.6, 27.92], [-3.09, 4.83, 26.71], [-3.46, 2.07, 26.73], [-16.06, 0.08, 26.02], [-2.09, 3.37, 26.29], [-0.39, 4.07, 26.16], [-2.18, 2.96, 24.56], [-5.7, 5.66, 43.89], [-7.68, 0.42, 43.53], [-5.25, 3.56, 43.52], [-7.38, 2.73, 43.6], [-8.81, 4.71, 42.34], [-9.58, 2.12, 42.14], [-5.03, 0.12, 41.82], [-7.95, 3.07, 41.82], [-6.31, 4.05, 41.43], [-7.04, 1.37, 41.33], [-8.51, 3.38, 40.0], [-5.13, 2.7, 39.89], [-7.76, 5.67, 39.77], [-9.98, 0.42, 39.64], [-5.94, 4.42, 38.44], [-6.59, 1.12, 38.27], [-7.82, 3.06, 37.87], [-5.01, 0.08, 37.87], [-9.06, 5.0, 37.47], [-9.7, 1.7, 37.31], [-5.66, 5.71, 36.09], [-7.9, 0.44, 35.95], [-10.53, 3.42, 35.85], [-7.15, 2.73, 35.72], [-8.72, 4.68, 34.5], [-9.37, 2.03, 34.33], [-4.99, 0.09, 33.94], [-7.8, 3.06, 33.94], [-6.22, 4.1, 33.54], [-6.87, 1.45, 33.37], [-8.44, 3.39, 32.15], [-5.06, 2.7, 32.02], [-7.7, 5.68, 31.92], [-9.93, 0.41, 31.78], [-5.89, 4.42, 30.56], [-6.56, 1.11, 30.43], [-7.79, 3.01, 30.04], [-4.98, 0.12, 30.02], [-8.94, 4.97, 29.66], [-9.59, 1.66, 29.42], [-5.54, 5.82, 28.21], [-7.89, 0.3, 28.07], [-10.45, 3.23, 27.79], [-6.83, 2.58, 27.93], [-8.78, 4.43, 26.67], [-8.97, 1.8, 26.49], [-4.92, 0.41, 25.96], [-7.49, 3.05, 26.31], [-6.27, 4.4, 25.94], [-6.63, 1.95, 25.14], [-11.31, 5.66, 43.89], [-13.29, 0.42, 43.53], [-10.86, 3.56, 43.52], [-12.99, 2.73, 43.6], [-14.42, 4.71, 42.34], [-15.19, 2.12, 42.14], [-10.64, 0.12, 41.82], [-13.56, 3.07, 41.82], [-11.93, 4.05, 41.43], [-12.65, 1.37, 41.33], [-14.12, 3.38, 40.0], [-10.74, 2.7, 39.89], [-13.38, 5.67, 39.77], [-15.6, 0.42, 39.64], [-11.56, 4.42, 38.44], [-12.2, 1.12, 38.27], [-13.43, 3.06, 37.87], [-10.63, 0.08, 37.87], [-14.67, 5.0, 37.47], [-15.31, 1.7, 37.31], [-11.28, 5.71, 36.09], [-13.51, 0.44, 35.95], [-16.14, 3.42, 35.85], [-12.77, 2.73, 35.72], [-14.34, 4.68, 34.5], [-14.98, 2.03, 34.33], [-10.6, 0.09, 33.94], [-13.41, 3.06, 33.94], [-11.84, 4.1, 33.54], [-12.48, 1.45, 33.37], [-14.06, 3.39, 32.15], [-10.68, 2.7, 32.02], [-13.31, 5.68, 31.92], [-15.54, 0.41, 31.78], [-11.51, 4.42, 30.56], [-12.15, 1.08, 30.34], [-13.34, 3.07, 30.02], [-10.55, 0.04, 29.96], [-14.61, 4.99, 29.63], [-15.22, 1.72, 29.52], [-11.11, 5.69, 28.15], [-13.38, 0.47, 28.23], [-16.09, 3.43, 28.11], [-12.65, 2.64, 27.87], [-14.29, 4.71, 26.78], [-14.65, 1.84, 26.59], [-10.22, 5.85, 25.61], [-13.44, 3.23, 26.19], [-11.67, 3.63, 25.74], [-13.88, 3.13, 24.42]], "largest_force_eV_per_A": 0.017}, "notes_on_the_results": {"warnings": ["The joined cell has rearranged, moving an atom of Li in Li₂Se by 1.8 Å and an atom of O in Ca₃WO₆ by 2.5 Å, and another search could end elsewhere."]}, "run_times": ["structure search with the learned potential PET-MAD and D3 (258 atoms): 790 s on 16 vCPUs (AMD EPYC).", "r²SCAN+rVV10 potentials and edges of a bulk crystal in our DFT code, 2 runs (3 to 20 atoms): 9 to 10 s each on 16 vCPUs (AMD EPYC, Intel Xeon).", "HSE06 band edges of a bulk crystal in our DFT code (3 atoms): 5 s on 16 vCPUs (AMD EPYC).", "HSE06 band edges of a bulk crystal in our DFT code (20 atoms): 14 s on 60 vCPUs (Intel Xeon).", "r²SCAN+rVV10 relaxation of a slab in our DFT code, 5 runs (108 to 258 atoms): 113 to 3,322 s each on 16 vCPUs (Intel Xeon).", "r²SCAN+rVV10 single point of a slab in our DFT code, 5 runs (108 to 258 atoms): 70 to 464 s each on 16 vCPUs (Intel Xeon)."]}